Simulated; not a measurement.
{"film": "amorphous Ga–Zn oxide (Ga:Zn = 1:1)", "defect": "one added Cl", "series": "Added Cl atoms in amorphous Ga–Zn oxide (Ga:Zn = 1:1), from site to site", "method": "Plane-wave PAW DFT in our DFT code, at the one k-point (¼, ¼, ¼) and at the film's own fixed lattice. r²SCAN found the structures, with the middle of a smooth cutoff at 330 eV in the searches and then at 540 eV. HSE06, DD-PBE0 and HISS are single points at those structures, at 510 eV. DD-PBE0 has 1/ε∞ = 0.306 of exact exchange, by the film's calculated ε∞, and HISS is a double range-separated hybrid. An even number of electrons was relaxed without spin, and then tested for a lower magnetic state in r²SCAN, but not in the hybrids. \"HSE06, relaxed\" is no single point, but has each structure converged again in HSE06. At each charge DFT relaxed starting structures about the site. Where a first round of those gave a form of the wanted sort, with an even number of electrons, a learned potential proposed more. The lowest form of that sort was taken, which needn't be the lowest in the cell. Where hops were searched, it then settled, step by step, into any lower minimum that it reaches with its charge kept, either over less than 0.2 eV or, if that minimum is no hop away, by a way no higher than its lowest hop. The film wasn't annealed about it. Only the ion Cl⁻ was searched, between the film's atoms or in the place of an O that it pushes out. The first starts lay within about 3.5 Å of the chosen O, and were followed wherever they relaxed to. A hop moves the defect by over 1.5 Å, or changes which anions are bonded to each other. It keeps its charge all the way, and in r²SCAN has a barrier back of at least 0.15 eV. Ways on which the charge leaves for a band weren't aimed at, and don't count. A move of under 2.5 Å counts only if the ion both loses a metal and gains one. Changing places with an O was hardly searched. A hop may only cross the void that it's in, and leaving that can take several times as much, so the lowest doesn't show how mobile it is. A hop's barrier is r²SCAN's highest saddle over the start, with no zero-point energy or correction for images. Where it has several, those within 0.1 eV of that one were tested too, and some lower ones, as where its prefactor is large. Its rate adds the waiting time over any of them that lengthens the wait by a quarter or more in some method. An untested one may still be the slowest. A rate is along that one way, and counts no time in any minimum but the start. A hop's end may fall further. A single hop may be undone, so these aren't the activation energies of diffusion. Climbing-image nudged elastic bands (NEBs) ran towards the likeliest neighbouring minima. A saddle was sought at each hump, and any that converged was relaxed down both sides, until saddles, or NEBs with no hump, joined the two ends, or a few rounds had run. The lowest hops found are given, with each sort of end in turn. Rates are from harmonic transition-state theory with quantum modes and no thermal expansion, times Skodje and Truhlar's tunnelling factor for a parabolic barrier. A prefactor is one saddle's rate divided by exp(−barrier/kT), so it includes the zero-point energy, which the barrier leaves out. Every method's rate has r²SCAN's prefactor, in which any other mode within 15 cm⁻¹ of zero counts as 15. The modes are the whole cell's, at the lower cutoff. Structures and charges are r²SCAN's. A way that was still unjoined after a few rounds of NEBs was dropped, unless those put it under every joined hop, in which case more were run. In, Ga and Zn count as bonded to O, F or N within 2.65, 2.35 and 2.5 Å, and to Cl within 0.35 more. Two anions are bonded within 2.1 Å, or 2.3 with Cl. A metal's count of O leaves out an added O₂. Its bond to O is broken or made if it passes that length by 0.15 Å on both sides.", "film's_making": "The film is modelled by 8 cubic, periodic and stoichiometric cells of 162 atoms, with no surface and no hydrogen of their own. A learned potential cooled each from a melt, at 10 K/ps from 1,900 to 700 K, at no pressure. r²SCAN relaxed the cells to zero pressure, though a cube keeps a shear stress of about 1 GPa, and aged them: it put a vacancy (neutral, and +2) or a proton at each O, or a hydride beside each metal atom, relaxed, undid that and relaxed again, and kept any form that was over 0.04 eV lower with no O–O or metal–metal bond. A wider search can still find lower ones. A sputtered or ALD film isn't made so, and its structure may differ.", "known_errors": "At 14 sites of seven such defects in two compositions, r²SCAN's search was repeated with about twice the starts and paths. Two, of F and Cl in an O's place, found lower starts and hadn't ended. Of the others' 14 lowest barriers, eight stayed within 0.05 eV, and six fell, by 3 to 23%, so a lower hop is often missed. Converged again in cells four times as large, in r²SCAN at the lower cutoff, 13 barriers moved by 0.06 eV (root mean square; 4% of their mean), and one of them by about 20%. Another, which moves 26 atoms, didn't converge there. At the same structures, 94 r²SCAN barriers, none of them O₂'s, differed in VASP by 0.05 eV (root mean square; 4% of their mean), and the oxide ion's by 9%. Against the RPA at the same structures, 131 barriers of F, Cl, N₂ and the oxide ion differed by 8% in r²SCAN, 4% in HSE06, 5% in DD-PBE0 and 14% in HISS (root mean squares, over their mean of 1.3 eV). These defects' prefactors weren't tested, and nor was the harmonic approximation.", "lab_check": "We know of no measured barrier or rate that is surely this defect's, so these values are unchecked.", "cell": {"atoms": "Ga36 Zn36 O90", "side_Å": 12.69, "film's_density_g/cm³": 5.17}, "site": "cell 7, site 116, an O that was chosen at random, apart from its cell's others", "charges": [{"charge": "−1", "start": {"it_is": "a chloride ion", "its_anions": [{"atom": "Cl", "its_metals_(and_how_many_O_each_has)": "Zn at 2.32 Å (4 O), Ga at 2.63 Å (5 O)", "Bader_charge_e": -0.69}]}, "search": "21 relaxations at neighbouring places, 25 NEBs and 29 saddles, some of which may be the same", "hops": [{"hop": "Cl moves to another place", "its_move_Å": 3.21, "its_metals": {"kept": "Zn", "lost": "Ga", "gained": "GaZn2"}, "saddles_on_the_way": 3, "film's_change": {"furthest_move": "Cl by 3.21 Å", "move_over_0.5_Å": "1 Cl, 6 O and 2 Zn", "bonds_broken": "3 Zn–O", "bonds_made": "2 Ga–O and 4 Zn–O"}, "saddle": {"its_unstable_mode_moves_most": "Zn", "its_anions": [{"atom": "Cl", "its_metals_(and_how_many_O_each_has)": "Zn at 2.22 Å (3 O)", "Bader_charge_e": -0.67}], "moving_O's_metals": "Ga at 1.84 Å (4 O), Ga at 1.94 Å (4 O), Zn at 2.00 Å (5 O)", "atoms_within_3.5_Å_of_the_moving_O_xyz": "O 0.00 0.00 0.00; Ga 0.26 1.82 -0.13; Ga 1.39 -0.57 1.23; Zn -0.29 -1.81 -0.82; Zn -2.34 0.98 0.41; O 1.38 1.79 1.31; O 1.51 -2.17 0.17; O -1.38 2.50 0.27; O -2.00 -2.31 0.09; O -0.82 -1.36 -2.70; O 0.88 -1.37 2.78; O 1.01 2.76 -1.52; O 3.19 -0.02 1.27; O -1.93 -0.16 2.86", "imaginary_wavenumber_cm⁻¹": 68}, "end": {"it_is": "a chloride ion", "its_anions": [{"atom": "Cl", "its_metals_(and_how_many_O_each_has)": "Ga at 2.41 Å (4 O), Zn at 2.42 Å (4 O), Zn at 2.56 Å (4 O), Zn at 2.78 Å (4 O)", "Bader_charge_e": -0.67}]}, "end_over_the_start_eV": {"r²SCAN": 0.29, "HSE06": 0.33, "DD-PBE0": 0.32, "HISS": 0.4, "HSE06, relaxed": 0.33}, "barrier_eV": {"r²SCAN": 1.14, "HSE06": 1.19, "DD-PBE0": 1.2, "HISS": 1.27, "HSE06, relaxed": 1.19}, "barrier's_range_across_methods": {"eV": 0.13, "percent_of_their_mean": 11}, "zero-point_change_eV": 0.0, "rates": {"100 °C": {"prefactor_THz": 5.8, "log10_of_the_rate_per_second": {"r²SCAN": -2.6, "HSE06": -3.3, "DD-PBE0": -3.5, "HISS": -4.3, "HSE06, relaxed": -3.3}, "range_in_decades": 1.7}, "250 °C": {"prefactor_THz": 6.0, "log10_of_the_rate_per_second": {"r²SCAN": 1.8, "HSE06": 1.3, "DD-PBE0": 1.2, "HISS": 0.6, "HSE06, relaxed": 1.3}, "range_in_decades": 1.2}, "400 °C": {"prefactor_THz": 6.0, "log10_of_the_rate_per_second": {"r²SCAN": 4.3, "HSE06": 3.9, "DD-PBE0": 3.8, "HISS": 3.3, "HSE06, relaxed": 3.9}, "range_in_decades": 1.0}}}, {"hop": "Cl moves to another place", "its_move_Å": 3.82, "its_metals": {"kept": "none", "lost": "GaZn", "gained": "Zn3"}, "saddles_on_the_way": 2, "film's_change": {"furthest_move": "Cl by 3.82 Å", "move_over_0.5_Å": "1 Cl, 4 O and 3 Zn", "bonds_broken": "5 Zn–O", "bonds_made": "5 Zn–O"}, "saddle": {"its_unstable_mode_moves_most": "O", "its_anions": [{"atom": "Cl", "its_metals_(and_how_many_O_each_has)": "Zn at 2.30 Å (4 O), Zn at 2.35 Å (3 O), Zn at 2.37 Å (4 O)", "Bader_charge_e": -0.64}], "moving_O's_metals": "Zn at 1.83 Å (3 O), Zn at 1.94 Å (4 O)", "atoms_within_3.5_Å_of_the_moving_O_xyz": "O 0.00 0.00 0.00; Zn 1.33 0.55 1.13; Zn 0.29 1.40 -1.31; Ga -0.14 -1.40 -2.10; O 2.39 1.26 -0.49; O -1.89 -1.35 -1.50; O 1.51 -1.95 -1.48; O -1.73 1.90 -1.41; Zn 2.82 -0.72 -0.72; O 0.40 0.17 -3.00; Ga -2.57 0.32 -1.68; Zn -2.29 -2.26 0.13; O -2.60 -1.13 1.67; O -0.66 -3.38 0.23", "imaginary_wavenumber_cm⁻¹": 66}, "end": {"it_is": "a chloride ion", "its_anions": [{"atom": "Cl", "its_metals_(and_how_many_O_each_has)": "Zn at 2.33 Å (4 O), Zn at 2.35 Å (3 O), Zn at 2.46 Å (4 O)", "Bader_charge_e": -0.64}]}, "end_over_the_start_eV": {"r²SCAN": 1.8, "HSE06": 1.81, "DD-PBE0": 1.8, "HISS": 1.83, "HSE06, relaxed": 1.81}, "barrier_eV": {"r²SCAN": 2.13, "HSE06": 2.2, "DD-PBE0": 2.24, "HISS": 2.33, "HSE06, relaxed": 2.19}, "barrier's_range_across_methods": {"eV": 0.2, "percent_of_their_mean": 9}, "zero-point_change_eV": -0.02, "other_saddles_that_slow_it": [{"over_r²SCAN's_highest_eV": {"r²SCAN": -0.08, "HSE06": -0.15, "DD-PBE0": -0.17, "HISS": -0.26}, "imaginary_wavenumber_cm⁻¹": 121, "zero-point_change_eV": 0.01, "prefactor_THz": {"100 °C": 13.0, "250 °C": 16.0, "400 °C": 17.0}}], "rates": {"100 °C": {"prefactor_THz": 130.0, "log10_of_the_rate_per_second": {"r²SCAN": -14.9, "HSE06": -15.7, "DD-PBE0": -16.2, "HISS": -17.4, "HSE06, relaxed": -15.6}, "range_in_decades": 2.4}, "250 °C": {"prefactor_THz": 130.0, "log10_of_the_rate_per_second": {"r²SCAN": -6.8, "HSE06": -7.2, "DD-PBE0": -7.5, "HISS": -8.3, "HSE06, relaxed": -7.1}, "range_in_decades": 1.6}, "400 °C": {"prefactor_THz": 130.0, "log10_of_the_rate_per_second": {"r²SCAN": -2.3, "HSE06": -2.6, "DD-PBE0": -2.8, "HISS": -3.4, "HSE06, relaxed": -2.5}, "range_in_decades": 1.1}}, "notes": ["Its rates count the other saddle given too, while the barrier and the prefactor beside them are those of r²SCAN's highest alone. A height over it is from single points at both saddles, as the search left them, with spin tested only at a narrow gap. Relaxed HSE06 takes HSE06's."]}], "barriers_of_the_other_hops_that_were_found,_in_r²SCAN_at_the_lower_cutoff_eV": [2.55, 2.88]}], "note_on_the_runs": "A run of rough relaxations has up to four, with the time of all and the steps of the longest.", "run_times": ["rough r²SCAN relaxations of a search, in our DFT code, 6 runs (163 atoms): 252 to 1,063 s each on 4 vCPUs (AMD EPYC, Intel Xeon).", "rough r²SCAN bands, with their saddles and descents, in our DFT code, 25 runs (163 atoms): 327 to 5,451 s each on 4 vCPUs (AMD EPYC, AMD EPYC 9755, Intel Xeon).", "r²SCAN saddle search and single point, in our DFT code, 2 runs (163 atoms): 227 to 322 s each on 8 vCPUs (AMD EPYC, Intel Xeon).", "single points in HSE06, DD-PBE0, HISS, with the search for lower states, in our DFT code, 4 runs (163 atoms): 37 to 39 s each on one H100.", "HSE06 saddle search and single point, in our DFT code, 2 runs (163 atoms): 24 to 27 s each on one H100.", "r²SCAN relaxation and single point, in our DFT code, 2 runs (163 atoms): 203 to 507 s each on 8 vCPUs (AMD EPYC 9755, Intel Xeon).", "HSE06 relaxation and single point, in our DFT code, 2 runs (163 atoms): 20 to 21 s each on one H100.", "the whole cell's rough r²SCAN force constants, by finite differences, in our DFT code, 4 runs (163 atoms): 153 to 165 s each on one H100.", "single points in r²SCAN, HSE06, DD-PBE0, HISS, with the search for lower states, in our DFT code, 2 runs (163 atoms): 43 to 57 s each on one H100."]}